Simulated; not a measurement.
{"series": "Adsorption of compounds of Al on 4H-SiC(000-1), with one H on each top C atom, beyond DFT", "what_changes": "the ligands", "about": "These values are gathered from the members' own records, and the series may have further members that aren't given here. A pair of members is compared in the methods that have both. The methods disagree on it if two put it in opposite orders, each by more than any stated margin, and it's otherwise too close to tell if one is within that margin. Signs are counted likewise. A percentage is null where the mean size is within the margin. Agreement between methods doesn't show that they're right.", "quantities": [{"quantity": "adsorption energy, in eV", "methods_and_checks": ["Plane-wave PAW DFT, with one adsorbate in a periodic slab's cell. A learned potential proposed the poses, r²SCAN+rVV10 relaxed the best, and the other functionals took its lowest structure, which they relaxed again on metals and left as it was elsewhere, so another form may be lower in them. Each value is for the lowest structure found in which the adsorbate stays whole, counted from the clean slab and the free adsorbate, and is negative for binding. A member that reacted in every start, or in effect in its lowest structure, is missing. Reactions weren't searched for and no barrier was calculated, so a member with no remark on a lower product may be only metastable too. Members can also differ in their cell, as each one's coverage shows, and unlike surfaces in their slab's thickness and in how fully they're ended. The methods beyond DFT are single points on r²SCAN+rVV10's structures. The RPA takes the whole slab and PBEsol's orbitals, and rSE adds renormalised single excitations. A CCSD(T)-corrected value is RPA+rSE's on the slab, or failing that r²SCAN+rVV10's, plus CCSD(T)'s difference from it on a capped cluster."], "members": [{"member": "AlCl3", "note": "1.0 per nm²; Al partly bonded to the surface's H at 2.14 Å; counted from the monomer, though its vapour can be largely dimers; in r²SCAN+rVV10 its class is unchecked against measurements; in CCSD(T) its class is unchecked against measurements; a value beyond DFT has a doubt", "CCSD(T)-corrected": -0.39, "RPA+rSE": -0.45, "RPA": -0.3, "r²SCAN+rVV10": -0.47, "rev-vdW-DF2": -0.45, "RPBE-D3": -0.53, "HSE06-D3": -0.67, "ωB97M-V": -0.52}, {"member": "AlMe2Cl", "note": "1.0 per nm²; no bond to the surface; counted from the monomer, though its vapour can be largely dimers; in r²SCAN+rVV10 its class is unchecked against measurements; in CCSD(T) its class is unchecked against measurements; a value beyond DFT has a doubt", "CCSD(T)-corrected": -0.38, "RPA+rSE": -0.41, "RPA": -0.3, "r²SCAN+rVV10": -0.44, "rev-vdW-DF2": -0.42, "RPBE-D3": -0.51, "HSE06-D3": -0.6, "ωB97M-V": -0.53}, {"member": "AlMe3", "note": "1.0 per nm²; no bond to the surface; counted from the monomer, though its vapour can be largely dimers; in r²SCAN+rVV10 its class is unchecked against measurements; in CCSD(T) its class is unchecked against measurements; a value beyond DFT has a doubt", "CCSD(T)-corrected": -0.38, "RPA+rSE": -0.41, "RPA": -0.3, "r²SCAN+rVV10": -0.45, "rev-vdW-DF2": -0.42, "RPBE-D3": -0.52, "HSE06-D3": -0.59, "ωB97M-V": -0.54}], "agreement": {"margin": 0.05, "all methods": {"on_each_member's_sign": {"agree": 3, "disagree": 0}, "on_each_pair's_order": {"agree": 0, "disagree": 0, "too_close_to_tell": 3}}, "RPA+rSE against CCSD(T)-corrected": {"on_each_member's_sign": {"agree": 3, "disagree": 0}, "on_each_pair's_order": {"agree": 0, "disagree": 0, "too_close_to_tell": 3}, "mean_difference": -0.04, "mean_absolute_difference_as_percent_of_the_mean_size": 10.4, "mean_absolute_difference_in_changes_between_members_as_percent_of_their_mean_size": null}, "RPA against CCSD(T)-corrected": {"on_each_member's_sign": {"agree": 3, "disagree": 0}, "on_each_pair's_order": {"agree": 0, "disagree": 0, "too_close_to_tell": 3}, "mean_difference": 0.0833, "mean_absolute_difference_as_percent_of_the_mean_size": 21.7, "mean_absolute_difference_in_changes_between_members_as_percent_of_their_mean_size": null}, "r²SCAN+rVV10 against CCSD(T)-corrected": {"on_each_member's_sign": {"agree": 3, "disagree": 0}, "on_each_pair's_order": {"agree": 0, "disagree": 0, "too_close_to_tell": 3}, "mean_difference": -0.07, "mean_absolute_difference_as_percent_of_the_mean_size": 18.3, "mean_absolute_difference_in_changes_between_members_as_percent_of_their_mean_size": null}, "rev-vdW-DF2 against CCSD(T)-corrected": {"on_each_member's_sign": {"agree": 3, "disagree": 0}, "on_each_pair's_order": {"agree": 0, "disagree": 0, "too_close_to_tell": 3}, "mean_difference": -0.0467, "mean_absolute_difference_as_percent_of_the_mean_size": 12.2, "mean_absolute_difference_in_changes_between_members_as_percent_of_their_mean_size": null}, "RPBE-D3 against CCSD(T)-corrected": {"on_each_member's_sign": {"agree": 3, "disagree": 0}, "on_each_pair's_order": {"agree": 0, "disagree": 0, "too_close_to_tell": 3}, "mean_difference": -0.137, "mean_absolute_difference_as_percent_of_the_mean_size": 35.7, "mean_absolute_difference_in_changes_between_members_as_percent_of_their_mean_size": null}, "HSE06-D3 against CCSD(T)-corrected": {"on_each_member's_sign": {"agree": 3, "disagree": 0}, "on_each_pair's_order": {"agree": 0, "disagree": 0, "too_close_to_tell": 3}, "mean_difference": -0.237, "mean_absolute_difference_as_percent_of_the_mean_size": 61.7, "mean_absolute_difference_in_changes_between_members_as_percent_of_their_mean_size": null}, "ωB97M-V against CCSD(T)-corrected": {"on_each_member's_sign": {"agree": 3, "disagree": 0}, "on_each_pair's_order": {"agree": 0, "disagree": 0, "too_close_to_tell": 3}, "mean_difference": -0.147, "mean_absolute_difference_as_percent_of_the_mean_size": 38.3, "mean_absolute_difference_in_changes_between_members_as_percent_of_their_mean_size": null}}}]}